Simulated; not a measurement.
{"property": "how strain changes a point defect's energies", "host": "zinc-blende InP", "formula": "InP", "defect": "P on a site of In paired with S on a site of P", "symbol": "P_In–S_P", "method": "Plane-wave PAW DFT, in a supercell of 256 sites with one k-point away from Γ, Gaussian smearing of 0.01 eV and no symmetry, at 0 K and without vibrations, dispersion or spin–orbit coupling. Each charge starts from its own lowest site, structure and spin, which a search of many sites, rebonded shapes and random moves had found in r²SCAN and HSE06, without strain and with an older build. HSE06 relaxed the atoms to 0.005 eV/Å without strain, and to 0.01 at each strain of the series. DD-r²SCAN and r²SCAN each moved the atoms again, without strain. Each method has its own lattice and elastic constants, and its cutoff's middle is 390 eV in HSE06, 450 eV in DD-r²SCAN and 450 eV in r²SCAN. DD-r²SCAN is a dielectric-dependent global hybrid on r²SCAN, whose 10.3% of exact exchange is the inverse of r²SCAN's optical permittivity. Each relaxed cell was searched for lower electronic states. A strained one starts from the unstrained structure and magnetic order, so another form may come lower under strain. Dipoles come from the stress less the perfect supercell's, averaged over the defect's own symmetry. Charged formation energies have Kumagai and Oba's correction, with r²SCAN's static permittivity and its slope in the strain. Their dipoles take the band edge's own slope, in place of the program's estimated offset.", "known_error": "Against measurements, and as a share of their mean size, HSE06 missed the volumes of 12 dopants in Si, Ge, GaAs and diamond by 20% on average, the pressure shifts of 16 levels in Si, Ge, GaAs and InP by 19%, and the traceless dipoles of 6 defects in Si and diamond by 26%, with every clear sign right. Most of those levels' shifts are largely the band's own. No other host was checked, and so no oxide or nitride.", "definitions": "Strain and stress are positive in tension. The conventional cell's a lies along x and its b in the plane of x and y, and tensors are listed as xx, yy, zz, yz, xz and xy. The elastic dipole is minus the formation energy's slope in the strain, with the atoms' chemical potentials fixed. The relaxation volume is that energy's slope in the pressure, where 1 Å³ is 6.24 meV/GPa. It's the crystal's change of volume at a fixed number of sites. An atom's listed neighbours are only its nearest, and may leave out bonds that are over about a tenth longer. A charged defect's values depend on where its electrons go, and have the Fermi level tied to the valence band's top unless they name the conduction band. Where a strain splits either edge, dipoles and slopes take its mean, while the series takes the highest valence state and the lowest conduction one. Under biaxial strain the crystal is a film on the named plane with a free face, and under uniaxial stress a bar along the named direction with free sides, both by linear elasticity. Slopes are for the printed orientation under each equivalent plane or direction. The series takes at each sign the one that lowers the energy most, as if the defect could turn.", "notes": [], "host_crystal": {"space_group": "F-43m", "a_b_c_Å": {"HSE06": [5.902, 5.902, 5.902], "DD-r²SCAN": [5.892, 5.892, 5.892], "r²SCAN": [5.907, 5.907, 5.907]}, "volume_per_atom_Å3": {"HSE06": 25.7, "DD-r²SCAN": 25.57, "r²SCAN": 25.76}, "bulk_modulus_GPa": {"HSE06": 69, "DD-r²SCAN": 71, "r²SCAN": 68}, "elastic_constants_in_HSE06_GPa": {"C11": 100, "C12": 54, "C44": 47}, "band_gap_eV": {"HSE06": 1.36, "DD-r²SCAN": 1.53, "r²SCAN": 1.03}, "gap_under_pressure_meV_per_GPa": {"HSE06": 88.5, "DD-r²SCAN": 87.7, "r²SCAN": 85.5}, "dipole_to_add_per_unit_charge_for_the_conduction_band_in_HSE06_eV": [6.1, 6.1, 6.1, 0.0, 0.0, 0.0]}, "states": [{"charge": 1, "net_spin_μB": 0, "structure_in_HSE06": {"point_group_within_0.04_Å": "3m", "in_words": "One S has 3 In at 2.51 Å, and lies 0.47 Å from a site of P, which in the perfect crystal has 4 neighbours at a mean 2.56 Å. One P has 3 P at 2.26 Å, and lies 0.18 Å from a site of In, which in the perfect crystal has 4 neighbours at a mean 2.56 Å. The host's other largest moves are P by 0.30 Å, P by 0.30 Å and P by 0.30 Å.", "nearest_atoms_Å": ["P 0.92 -0.92 -0.92", "S -0.92 0.92 0.92", "P -0.37 -2.23 -2.23", "P 2.23 0.37 -2.23", "P 2.23 -2.23 0.37", "In -2.23 2.23 -0.77", "In 0.77 2.23 2.23", "In -2.23 -0.77 2.23"]}, "Bader_charges_and_volumes_in_HSE06": "S -0.99 e and 30.4 Å³; P +0.09 e and 22.7 Å³; the perfect host's In +0.99 e and 21.4 Å³; the perfect host's P -0.99 e and 30.0 Å³", "elastic_dipole_eV": {"HSE06": [-2.6, -2.6, -2.6, 5.8, -5.8, -5.8], "DD-r²SCAN": [-2.6, -2.6, -2.6, 5.9, -5.9, -5.9], "r²SCAN": [-2.4, -2.4, -2.4, 5.7, -5.7, -5.7]}, "relaxation_volume_Å3": {"HSE06": -6.0, "DD-r²SCAN": -5.8, "r²SCAN": -5.5}, "relaxation_volume_with_the_Fermi_level_at_the_conduction_band_Å3": {"HSE06": 8.2, "DD-r²SCAN": 8.3, "r²SCAN": 8.2}, "slopes_of_the_formation_energy": {"meV_per_%_of_biaxial_strain": {"(0 0 1), (0 1 0), (1 0 0)": {"HSE06": 24, "DD-r²SCAN": 23, "r²SCAN": 21}}, "meV_per_%_of_strain_under_uniaxial_stress": {"[1 1 0], [0 1 -1], [1 0 1]": {"HSE06": 71, "DD-r²SCAN": 71, "r²SCAN": 68}, "[1 -1 0], [1 0 -1], [0 1 1]": {"HSE06": -47, "DD-r²SCAN": -48, "r²SCAN": -46}}}}], "agreement_of_the_methods": "Each of the defect's volumes and slopes has 3 methods. Of the 5 that aren't close to zero, they agree on every sign, and their range is a median 4% of the largest size.", "series_in_HSE06": {"hydrostatic_pressure": {"volume_change_%": [-1.5, 0.0, 1.5], "pressure_GPa": [1.08, 0.0, -1.0], "band_gap_eV": [1.456, 1.364, 1.272], "charge_+1": {"change_in_formation_energy_meV": [-41, 0, 36], "the_same_at_the_conduction_band_meV": [51, 0, -56], "mean_distance_from_S_to_its_3_nearest_In_Å": [2.504, 2.514, 2.525], "mean_distance_from_P_to_its_3_nearest_P_Å": [2.249, 2.259, 2.268]}}, "biaxial_strain_on_(0 0 1)_unless_another_is_named": {"strain_%": [-2.0, -1.0, 0.0, 1.0, 2.0], "stress_GPa": [-2.05, -0.99, 0.0, 0.94, 1.82], "volume_change_per_unit_strain": 0.93, "band_gap_eV": [1.398, 1.384, 1.364, 1.24, 1.119], "rise_of_the_valence_top_beyond_its_mean_slope_meV": [75, 36, 0, 66, 127], "what_spin–orbit_coupling_would_add_to_that_rise_meV": [-3, -2, 0, -21, -28], "charge_+1": {"change_in_formation_energy_meV": [1, 6, 0, 84, 154], "the_same_at_the_conduction_band_meV": [35, 25, 0, -40, -91], "mean_distance_from_S_to_its_3_nearest_In_Å": [2.502, 2.508, 2.514, 2.521, 2.529], "mean_distance_from_P_to_its_3_nearest_P_Å": [2.247, 2.253, 2.259, 2.265, 2.271]}}, "uniaxial_stress_along_[1 1 0]_unless_another_is_named": {"strain_%": [-1.0, 0.0, 1.0], "stress_GPa": [-0.97, 0.0, 0.94], "volume_change_per_unit_strain": 0.46, "band_gap_eV": [1.339, 1.364, 1.302], "rise_of_the_valence_top_beyond_its_mean_slope_meV": [51, 0, 32], "what_spin–orbit_coupling_would_add_to_that_rise_meV": [-18, 0, -8], "charge_+1": {"direction": ["[1 1 0]", null, "[1 -1 0]"], "change_in_formation_energy_meV": [-21, 0, -19], "the_same_at_the_conduction_band_meV": [-46, 0, -81], "mean_distance_from_S_to_its_3_nearest_In_Å": [2.51, 2.514, 2.516], "mean_distance_from_P_to_its_3_nearest_P_Å": [2.253, 2.259, 2.26]}}}, "run_times": ["HSE06 relaxation and search for lower states of the perfect supercell, in the DFT code (256 atoms): 72 s on one H200.", "HSE06 relaxation and search for lower states, in the DFT code (256 atoms): 76 s on one H100.", "HSE06 relaxations and searches for lower states under strain of the perfect supercell, in the DFT code, 4 runs (256 atoms): 112 to 225 s each on one H200.", "HSE06 relaxations and searches for lower states under strain, in the DFT code (256 atoms): 532 s on one H100.", "DD-r²SCAN relaxation and search for lower states of the perfect supercell, in the DFT code (256 atoms): 83 s on one H200.", "DD-r²SCAN relaxation and search for lower states, in the DFT code (256 atoms): 95 s on one H100.", "r²SCAN relaxation and search for lower states of the perfect supercell, in the DFT code (256 atoms): 167 s on 32 vCPUs (AMD EPYC).", "r²SCAN relaxation and search for lower states, in the DFT code (256 atoms): 306 s on 32 vCPUs (AMD EPYC 9755)."]}